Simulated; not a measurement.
{"property": "nucleation of a metal on a surface: a small cluster", "metal": "W", "atoms": 2, "substrate": "Si₀.₅Ge₀.₅(100)-(2×1), with one H on each dimer atom", "series": ["W clusters on Si₀.₅Ge₀.₅(100)-(2×1), with one H on each dimer atom, by the number of atoms", "Clusters of 2 atoms on Si₀.₅Ge₀.₅(100)-(2×1), with one H on each dimer atom, by the metal", "Clusters of 2 W atoms, by the substrate"], "slab": "The slab was cut from the bulk crystal, with 7 atomic layers and an H-capped back. The lowest 2 layers and their H are held. Its cell has 80 atoms. The alloy is one random arrangement, with each layer half Ge and every dimer Si–Ge, whereas Ge gathers at a real face.", "method": "Plane-wave PAW DFT, with a dipole correction, a 2×2 k-mesh shifted off Γ and 0.03 eV of Gaussian smearing, from which the energies are extrapolated to none. r²SCAN+rVV10 (cutoff 510 eV) chose the structures. PBEsol (510 eV) and rev-vdW-DF2 (510 eV) relaxed those again wherever they give a value, with no wider search. All are on r²SCAN+rVV10's lattice. HSE06+D3(BJ) (510 eV) gives single points on r²SCAN+rVV10's structures. In the DFT code each final energy had a search for lower electronic states with collinear spins, which doesn't try every magnetic order. There is no spin–orbit, zero-point or thermal term, and no vibrations were calculated. The free atom is in each method's lowest state, which needn't be the real atom's.", "search": "The learned potentials PET-MAD-S v1.6.0 and PET-OMat-S v1.0.0 (with D3) and a third one relaxed 430 random, grown and altered starts, and any that split or came within 4.3 Å of its periodic image was dropped. r²SCAN+rVV10 at 450 eV on a 1×1 k-mesh shifted off Γ began to relax 8 of their low structures, and went on with 3, of which 1 had the full settings. A potential also chose some of the relaxations' steps, but every structure here ends on DFT's own forces (at most 0.06 eV/Å, or 0.08 in the other relaxed methods).", "definitions": "On the learned potentials most of this metal's clusters break bonds of this surface, so flat and heaped ones aren't compared. The energies are of the lowest structure that was met by relaxing clusters onto the surface, and include any reaction, so the binding against free atoms is only a lower bound. A positive binding is a gain.", "known_errors": "This method missed our own marks against measurements. In r²SCAN+rVV10, dimers' binding on metals had a median error of 47% (0.09 eV; always guessing the measured median gives 34%), too strong in 6 of 14, with the right sign in 10 of 11 changes over 0.1 eV. Lone atoms' binding, nearly all on metals, had a median error of 26% (0.53 eV; always guessing the measured median gives 15%), too strong in 21 of 26, with the right sign in 48 of 62 changes over 0.1 eV. Whether the flat cluster of six is the lower gave the observed wetting in 50 of 59 pairs, and wrongly said 'wets' in 9 and 'does not wet' in 0, while guessing that metals alone are wetted gets 50. No nitride, silica or passivated face was among these. A search of twice the effort from another seed, on 5 random pairs of this sort, ended over 0.1 eV lower for 3 of 10 structures and as much higher for 1 (by at most 0.6 eV, or 4% of that one's binding against free atoms).", "doubts": ["Some of these results are doubtful; see the notes after them."], "energies_eV": {"energy per atom over the bulk metal": {"r²SCAN+rVV10": 2.84, "PBEsol": 2.57, "rev-vdW-DF2": 2.58}, "binding per atom, against free atoms": {"r²SCAN+rVV10": 5.51, "PBEsol": 6.57, "rev-vdW-DF2": 6.15, "HSE06+D3(BJ)": 5.39}}, "structures_in_r²SCAN+rVV10": {"surface_cell_ang": [[11.07, 0.0], [0.0, 11.07]], "lowest": {"shape": "a line", "distances_between_neighbours_ang": [2.4], "each_atom's_nearest_in_the_slab_ang": ["H 1.71, H 1.81, H 1.87, Si 2.50, Ge 2.59, Si 2.61", "H 1.71, H 1.83, H 1.87, Ge 2.54, Si 2.54, Si 2.62"], "heights_over_the_clean_slab's_highest_atom_but_H_ang": [1.02, 1.06], "slab_bonds_parted": {"Ge–H": 2, "H–Si": 2}, "largest_move_of_a_slab_atom_but_H_ang": 0.22, "bader_charge_e": 1.91, "atoms'_Hirshfeld_moments_muB": [0.0, 0.0], "moment_of_the_cell_muB": 0.0, "highest_filled_and_lowest_empty_level_on_the_mesh_from_the_vacuum_eV": [-5.46, -4.48], "binding_within_the_cluster_lifted_off_and_frozen_eV": 3.22, "binding_of_that_frozen_cluster_to_the_slab_eV": 7.8, "distance_to_its_periodic_image_ang": 9.5, "atoms_from_its_middle_ang": ["W 0.86 -0.84 -0.02", "W -0.86 0.84 0.02"], "nearest_slab_atoms_ang": ["H 0.49 -1.67 1.42", "H -1.65 0.47 1.50", "H -0.80 -0.82 -0.75", "H 0.62 0.61 1.15", "Si 0.52 -3.11 -1.00", "Ge -3.17 0.52 -0.97", "Si -0.34 3.10 -1.00", "Ge 3.22 -0.35 -0.96", "Si 1.50 -1.35 -2.50", "Si -1.29 1.47 -2.49"]}}, "states_in_HSE06+D3(BJ)": {"lowest": {"moment_of_the_cell_muB": 0.0, "highest_filled_and_lowest_empty_level_on_the_mesh_from_the_vacuum_eV": [-5.63, -4.29]}, "clean slab": {"band_edges_from_the_vacuum_on_a_2x2_mesh_through_Gamma_eV": [-5.22, -3.4]}}, "lone_adatom": {"in_r²SCAN+rVV10": {"each_atom's_nearest_in_the_slab_ang": ["H 1.68, H 1.69, H 1.71, Si 2.33, Ge 2.50, Ge 2.53"], "heights_over_the_clean_slab's_highest_atom_but_H_ang": [1.1], "slab_bonds_parted": {"Ge–H": 2, "H–Si": 1}, "largest_move_of_a_slab_atom_but_H_ang": 0.28, "atoms'_Hirshfeld_moments_muB": [0.0], "moment_of_the_cell_muB": 0.0, "highest_filled_and_lowest_empty_level_on_the_mesh_from_the_vacuum_eV": [-5.6, -4.1]}}, "free_atom's_unpaired_electrons": {"r²SCAN+rVV10": 6.0, "PBEsol": 6.0, "rev-vdW-DF2": 6.0, "HSE06+D3(BJ)": 6.0}, "bulk_metal_cohesive_energy_eV": {"r²SCAN+rVV10": 8.35, "PBEsol": 9.14, "rev-vdW-DF2": 8.73}, "clean_slab_in_r²SCAN+rVV10": {"band_edges_from_the_vacuum_on_a_2x2_mesh_through_Gamma_eV": [-5.02, -3.58]}, "notes_on_the_results": {"doubts": ["Where a surface reacts, a wider search often finds a lower lone adatom, and this one has had none. So no binding of a lone adatom, or against one, is given.", "On the learned potentials, bonds of the slab parted under 100% of the clusters of four that were let down on it. Such structures are many, so a lower one may well have been missed, for the lone adatom too."]}, "run_times": ["relaxations with a learned potential, and not DFT, 3 runs (81 to 82 atoms): 10 to 17 s each on one shared H100.", "search for a cluster's structures on the learned potential PET-MAD-S v1.6.0, 2 runs (81 to 82 atoms): 509 to 1,276 s each on 8 vCPUs (AMD EPYC).", "search for a cluster's structures on the learned potential PET-OMat-S v1.0.0, 2 runs (81 to 82 atoms): 221 to 809 s each on 8 vCPUs (AMD EPYC, Intel Xeon).", "r²SCAN+rVV10 points of a first look at a cluster, in the DFT code, 10 runs (81 to 82 atoms): 116 to 430 s each on 8 vCPUs (AMD EPYC, AMD EPYC 9755).", "r²SCAN+rVV10 points of a first look at a cluster (first steps chosen on PET-MAD-S v1.6.0, corrected to them), in the DFT code, 3 runs (81 to 82 atoms): 128 to 472 s each on 8 vCPUs (AMD EPYC, Intel Xeon).", "r²SCAN+rVV10 points of a first look at a cluster (first steps chosen on PET-OMat-S v1.0.0, corrected to them), in the DFT code, 3 runs (81 to 82 atoms): 151 to 258 s each on 8 vCPUs (AMD EPYC, Intel Xeon).", "r²SCAN+rVV10 points that relax a cluster (first steps chosen on PET-MAD-S v1.6.0, corrected to them), in the DFT code (82 atoms): 61 s on 8 vCPUs (AMD EPYC).", "r²SCAN+rVV10 points that relax a cluster, in the DFT code, 4 runs (81 to 82 atoms): 23 to 85 s each on 8 vCPUs (AMD EPYC, AMD EPYC 9755, Intel Xeon).", "r²SCAN+rVV10 points that relax a cluster (first steps chosen on PET-OMat-S v1.0.0, corrected to them), in the DFT code, 2 runs (81 to 82 atoms): 508 to 583 s each on 8 vCPUs (AMD EPYC 9755, Intel Xeon).", "r²SCAN+rVV10 points that relax a cluster, with the search for lower states (first steps chosen on PET-MAD-S v1.6.0, corrected to them), in the DFT code (82 atoms): 613 s on 16 vCPUs (AMD EPYC 9755).", "PBEsol points that relax a cluster, with the search for lower states (first steps chosen on PET-MAD-S v1.6.0, corrected to them), in the DFT code (82 atoms): 191 s on 16 vCPUs (AMD EPYC).", "rev-vdW-DF2 points that relax a cluster, with the search for lower states (first steps chosen on PET-MAD-S v1.6.0, corrected to them), in the DFT code (82 atoms): 298 s on 16 vCPUs (AMD EPYC).", "HSE06+D3(BJ) single point of a cluster on its slab, with the search for lower states, in the DFT code, 2 runs (81 to 82 atoms): 1,105 to 1,191 s each on 32 vCPUs (AMD EPYC 9755).", "r²SCAN+rVV10 single points of a cluster lifted off its slab, with the search for lower states, in the DFT code (2 atoms): 127 s on 8 vCPUs (AMD EPYC 9755).", "r²SCAN+rVV10 relaxation of a clean slab (80 atoms): 257 s on 16 vCPUs (AMD EPYC 9755).", "test of whether clusters break a slab's bonds, on the learned potential PET-MAD-S v1.6.0 (84 atoms): 267 s on 4 vCPUs (Intel Xeon).", "test of whether clusters break a slab's bonds, on the learned potential PET-OMat-S v1.0.0 (84 atoms): 203 s on 4 vCPUs (AMD EPYC).", "drawing of a cluster's random starts, 5 runs (81 to 83 atoms): 2 to 3 s each on 4 vCPUs (Intel Xeon).", "r²SCAN+rVV10 points that relax a cluster, with the search for lower states, in the DFT code (81 atoms): 250 s on 16 vCPUs (Intel Xeon 6975P-C).", "PBEsol relaxation of a clean slab, 2 runs (80 atoms): 65 to 124 s each on 16 vCPUs (Intel Xeon).", "PBEsol points that relax a cluster, with the search for lower states, in the DFT code (81 atoms): 146 s on 16 vCPUs (Intel Xeon).", "rev-vdW-DF2 relaxation of a clean slab, 2 runs (80 atoms): 36 to 201 s each on 16 vCPUs (AMD EPYC, AMD EPYC 9755).", "rev-vdW-DF2 points that relax a cluster, with the search for lower states, in the DFT code (81 atoms): 195 s on 16 vCPUs (AMD EPYC 9755).", "r²SCAN+rVV10 single point of a clean slab, with the search for lower states, in the DFT code (80 atoms): 83 s on 16 vCPUs (AMD EPYC 9R45).", "r²SCAN+rVV10 states of a free atom in the DFT code (1 atoms): 32 s on 8 vCPUs (AMD EPYC).", "r²SCAN+rVV10 relaxation of a bulk metal in the DFT code (1 atoms): 8 s on 8 vCPUs (AMD EPYC).", "r²SCAN+rVV10 single point of a clean slab, for its band edges, in the DFT code (80 atoms): 14 s on 32 vCPUs (AMD EPYC).", "PBEsol single point of a clean slab, with the search for lower states, in the DFT code (80 atoms): 54 s on 16 vCPUs (AMD EPYC).", "PBEsol states of a free atom in the DFT code (1 atoms): 14 s on 8 vCPUs (AMD EPYC).", "PBEsol relaxation of a bulk metal in the DFT code (1 atoms): 8 s on 8 vCPUs (AMD EPYC).", "rev-vdW-DF2 single point of a clean slab, with the search for lower states, in the DFT code (80 atoms): 74 s on 16 vCPUs (AMD EPYC).", "rev-vdW-DF2 states of a free atom in the DFT code (1 atoms): 27 s on 8 vCPUs (AMD EPYC).", "rev-vdW-DF2 relaxation of a bulk metal in the DFT code (1 atoms): 9 s on 8 vCPUs (AMD EPYC).", "HSE06+D3(BJ) single point of a clean slab, with the search for lower states, in the DFT code (80 atoms): 875 s on 32 vCPUs (Intel Xeon).", "HSE06+D3(BJ) states of a free atom in the DFT code (1 atoms): 36 s on 8 vCPUs (AMD EPYC).", "HSE06+D3(BJ) single point of a clean slab, for its band edges, in the DFT code (80 atoms): 74 s on 32 vCPUs (AMD EPYC 9755)."]}